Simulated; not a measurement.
{"formula": "Ga4SnTe7", "space_group": "Pc", "property": "orbital make-up of the electronic states", "method": {"name": "r²SCAN+rVV10, with Löwdin's projections of the states", "program": "our DFT code", "known_error": "In our tests on 61 crystals, our DFT code and VASP agreed within 0.05 eV on a centre and 1 point on a share nine times in ten, but another choice of orbitals often changes a share by 10 to 60% of itself, and typically moves a centre by 0.1 eV, or by 0.3 for an early metal's d and 0.7 for a metal's p."}, "notes": ["Our DFT code projects the states on free atoms' orbitals, made orthogonal by Löwdin's method, and our own script averages over energy, so counts and shares are approximate.", "A shell's centre is the mean energy of the middle 80% of its filled states, over all its element's atoms, and its marks are the means around their 10% and 90% points. Its count includes its share of the bonds, so a formally empty shell has one too.", "Energies are from the valence-band top, and states are counted down to −17 eV. A shell may have gaps between its marks, so its centre is a mean and needn't be a level. Weight in a distant band can pull a mark far out, and the centre too.", "The shares of the highest filled and the lowest empty state are means over any states that are degenerate with them. Those within 0.3 eV can differ, since a flatter band nearby can outweigh that state.", "The rest of the states lies in shells that aren't named, such as most elements' outer s, or in no orbital, as between the atoms.", "These states are calculated without spin–orbit coupling, which would split Sn 5p and Te 5p.", "The remaining notes are on the crystal's structure and ground state.", "The gap in r²SCAN+rVV10 is typically 20 to 30% too narrow, by our tests.", "With spin–orbit coupling a gap in r²SCAN+rVV10 is usually too narrow, so it needn't be nearer the real one than the gap without."], "caution": "The crystal's structure or ground state is in some doubt; see the notes after the results.", "values": {"filled_shells": {"Ga 4s": {"electrons_per_atom": 1.2, "centre_eV": -6.89, "lower_mark_eV": -11.8, "upper_mark_eV": -4.0}, "Ga 4p": {"electrons_per_atom": 1.9, "centre_eV": null, "lower_mark_eV": null, "upper_mark_eV": -1.3}, "Sn 5s": {"electrons_per_atom": 1.9, "centre_eV": -5.7, "lower_mark_eV": -7.9, "upper_mark_eV": -1.2}, "Sn 5p": {"electrons_per_atom": 1.9, "centre_eV": -2.29, "lower_mark_eV": null, "upper_mark_eV": -0.6}, "Te 5s": {"electrons_per_atom": 1.7, "centre_eV": -10.74, "lower_mark_eV": -12.0, "upper_mark_eV": -5.9}, "Te 5p": {"electrons_per_atom": 4.2, "centre_eV": -2.28, "lower_mark_eV": -5.5, "upper_mark_eV": -0.5}}, "shares_within_0.3_eV_of_the_valence_band_top_percent": {"Te 5p": 87, "Sn 5p": 4, "Ga 4p": 3, "Sn 5s": 3, "Te 5s": 1, "the rest": 2}, "shares_within_0.3_eV_of_the_conduction_band_bottom_percent": {"Te 5p": 39, "Ga 4s": 31, "Ga 4p": 10, "Sn 5p": 8, "Te 5s": 5, "Sn 5s": 1, "the rest": 7}, "shares_of_the_highest_filled_state_percent": {"Te 5p": 93, "Ga 4p": 2, "Te 5s": 1, "Sn 5p": 1, "Ga 4s": 1, "the rest": 2}, "shares_of_the_lowest_empty_state_percent": {"Te 5p": 42, "Ga 4s": 35, "Ga 4p": 7, "Te 5s": 4, "Sn 5p": 3, "Sn 5s": 1, "the rest": 7}}, "structure": {"cell": {"a": 8.204, "b": 7.231, "c": 14.153, "beta": 107.3}, "sites": [["Ga", "2a", 0, 0.0647, 0], ["Ga", "2a", 0.2492, 0.422, 0.5067], ["Ga", "2a", 0.3742, 0.2462, 0.2438], ["Ga", "2a", 0.5014, 0.0746, 0.0039], ["Sn", "2a", 0.8479, 0.3557, 0.1941], ["Te", "2a", 0.0914, 0.0521, 0.1946], ["Te", "2a", 0.2083, 0.2473, 0.921], ["Te", "2a", 0.378, 0.4116, 0.696], ["Te", "2a", 0.4908, 0.2687, 0.4407], ["Te", "2a", 0.6126, 0.0474, 0.1987], ["Te", "2a", 0.7274, 0.2736, 0.9544], ["Te", "2a", 0.9504, 0.2727, 0.4311]], "relaxed_in": "r²SCAN+rVV10", "starting_structure": "a guess, made by putting other elements into another crystal's structure, and relaxing or resizing it with learned potentials"}, "ground_state": {"method": "r²SCAN+rVV10", "program": "our DFT code", "energy_above_hull_meV_per_atom": 14, "magnetic_order": "none"}, "notes_on_the_results": {"notes": ["Part of Ga 4p lies far down, among the s bands, which pull its lower mark down to −11.2 eV, and can pull its centre too, which comes out at −4.59 eV, so neither is given as a value.", "Part of Sn 5p lies far down, among the s bands, which pull its lower mark down to −8.1 eV, so that isn't given as a value.", "The remaining notes are on the crystal's structure and ground state.", "The ground state's band edges weren't searched for again with spin–orbit coupling, so its gap with that may be too wide."]}, "run_times": {"this_property": ["Our DFT code, r²SCAN+rVV10 single point with density of states (24 atoms, 48 k-points, 224-point k-mesh for the density of states): 4.2 min on 16 vCPUs (AMD EPYC)."]}}